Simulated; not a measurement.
{"material": "Pnnm CrB₄(001) on P6₃/mmc MoTe₂(0001)", "family": "metals on semiconductors and insulators", "design": {"substrate": "MoTe2", "film": "CrB4", "fit": 1}, "method": "One abrupt interface between two stoichiometric slabs in vacuum, at 0 K, with the film strained to the substrate. Indices are on the axes of each space group's standard setting. Each crystal was relaxed beforehand in r²SCAN+rVV10 in VASP. The learned potential PET-MAD ranked its faces and endings, and with D3 chose the arrangement, and but for magnetic metals and some other magnets set the film's thinning and inner displacements and each slab's far face, which DFT holds as they are. r²SCAN+rVV10 in our DFT code (PAW, 480 eV, dipole correction) relaxed up to 6 Å on each side of the interface, and the same atoms of each slab alone, for up to three pairs of endings. The values are those of the pair with the highest work of separation less the cost of its two cuts, which is the potential's less what the bare slabs gain in DFT. Band edges are those of the unstrained bulk crystals in HSE06, plus any spin–orbit shift from r²SCAN in VASP, lined up by the atoms' potentials in each slab's middle, and followed to the interface along any field there.", "check_against_measurements": {"summary": "The barriers were compared with published measurements on 249 pairs, whatever face was measured and with a pair's two barriers related by its measured gap, and were 0.45 eV off for electrons and 0.53 for holes (root mean square), with the largest misses on wide gaps. Their differences between two substrates under one metal beat predicting none, though for electrons only narrowly without the gaps of over 5 eV, but those between two metals on one substrate didn't: they were 0.44 eV off against 0.38, though 70% of those measured at 0.2 eV or more had the right sign. The works were compared with those of 62 pairs, mostly from liquid drops on ceramics or glass and then raised by 28% (the median by which the solid metals' calculated surface energies exceed their liquids' measured surface tensions), and were 0.76 J/m² too high on average, most of all on nitrides, SiC and diamond, and their differences were worse than predicting none (1.04 against 0.54 J/m²). The dipole is unchecked. Where two metals' barriers were calculated to differ by 0.65 eV or more, the measured difference was typically a third of that, so a ranking of metals is the calculation's, and may not hold in real contacts. The 25 electron barriers that were calculated at 0.6 eV or less, with 1.5 eV or more for holes, were 0.5 eV too low on average. About a fifth of the library was added after this comparison: most of its magnets, ordered alloys and semimetals, every crystal of over 24 atoms, and those with Pr, Nd or a noble gas. Eleven electron barriers with those metals, seven of them Cr's, were then 0.77 eV off, or 0.43 without Cr on BN, which was 2.2 eV too low. Three more were stopped unfinished.", "properties": {"electron barrier": {"bar": "missed, with an error in a change of substrate of 0.63 eV, against a bar of 0.40 and 1.31 for predicting no change", "least_change_taken_as_resolved": "0.65 eV"}, "hole barrier": {"bar": "missed, with an error in a change of substrate of 0.80 eV, against a bar of 0.40 and 1.71 for predicting no change", "least_change_taken_as_resolved": "0.8 eV"}}, "failed": {"a barrier's change between two metals on one substrate": "an error of 0.44 eV, against a bar of 0.40 and 0.38 for predicting no change", "work of separation": "an error in a change of 1.04 J/m², against a bar of 0.45 and 0.54 for predicting no change"}}, "known_limit": "Against measurements of liquid metals on crystals with a gap, this method's works of separation did worse than predicting no change. They are those of ideal, clean faces, and can be many times the measured ones, above all on diamond, SiC and nitrides.", "warnings": ["Nothing tests how far the two crystals would react in time, or whether this interface could be grown. Other faces, endings or oxygen contents can give very different values."], "substrate": {"formula": "MoTe2", "space_group": "P6_3/mmc", "lattice_lengths_A": [3.546, 3.546, 14.239], "face": "(0001)", "cells_in_the_ending": 1, "outer_planes_before_relaxing": "Te, Mo at 1.8 Å", "on_the_relaxed_bare_face": "each element's outermost atom lies at a depth of 0.0 Å for Te and 1.8 Å for Mo", "hse06_gap_eV": 1.21, "r2scan_rvv10_gap_without_spin_orbit_coupling_eV": 0.9, "spin_orbit_coupling_included": true, "bare_ionisation_energy_eV": 5.14, "bare_electron_affinity_eV": 3.93}, "film": {"formula": "CrB4", "space_group": "Pnnm", "lattice_lengths_A": [4.706, 5.452, 2.845], "face": "(001)", "cells_in_the_ending": 1, "outer_planes_before_relaxing": "CrB₄, CrB₄ at 1.4 Å, CrB₄ at 2.8 Å", "on_the_relaxed_bare_face": "each element's outermost atom lies at a depth of 0.0 Å for B and 0.1 Å for Cr", "note": "The lattice lengths are the unstrained crystal's, and the bare levels the strained film's.", "bare_work_function_eV": 4.94}, "fit": "4 cells of CrB₄(001) on 9 of MoTe₂(0001), with [2-10] along [11-20], in 98.0 Å² and 248 atoms; the film is strained by −2.1% and −2.4% in the plane and +2.1% along its normal", "values": {"electron_barrier_eV": 0.47, "hole_barrier_eV": 0.74, "work_of_separation_J_per_m2": 0.82, "shortest_distance_across_A": 2.59, "interface_dipole_eV": 0.54}, "standard_errors": {}, "definitions": {"electron_barrier_eV": "The substrate's conduction edge less the Fermi level.", "hole_barrier_eV": "The Fermi level less the substrate's valence edge.", "work_of_separation_J_per_m2": "The energy to part the interface into two relaxed slabs, with the film still strained.", "shortest_distance_across_A": "The shortest distance between an atom of the substrate and one of the film.", "interface_dipole_eV": "How far joining raises the film's levels against the substrate's, from where a common vacuum level puts them."}, "search": ["the learned potential PET-MAD, with D3's dispersion, relaxed 32 placings, and has a work of separation of 1.00 J/m² for this one", "MoTe₂ ends, before relaxing and in one cell of its face, in Te, Mo at 1.8 Å", "CrB₄ ends, before relaxing and in one cell of its face, in CrB₄, CrB₄ at 1.4 Å, CrB₄ at 2.8 Å"], "other_endings": [], "bonding": "shortest distance across 2.59 Å (Cr–Te, the film's atom first); contacts within 1.17 times their covalent radii and 0.7 Å of both atoms' shortest: Cr–Te 6.1 per nm² at 2.59–3.03 Å, B–Te 1.0 per nm² at 2.60 Å", "structure": {"cell_A": [[10.637, 0.0, 0.0], [-5.319, 9.212, 0.0], [0.0, 0.0, 50.4]], "symbols": "Te Mo Te Te Mo Te Te Mo Te Te Mo Te Te Mo Te Te Mo Te Te Mo Te Te Mo Te Te Mo Te Te Mo Te Te Mo Te Te Mo Te Te Mo Te Te Mo Te Te Mo Te Te Mo Te Te Mo Te Te Mo Te Te Mo Te Te Mo Te Te Mo Te Te Mo Te Te Mo Te Te Mo Te Te Mo Te Te Mo Te Te Mo Te Te Mo Te Te Mo Te Te Mo Te Te Mo Te Te Mo Te Te Mo Te Te Mo Te Te Mo Te Te Mo Te Cr B B B B Cr B B B B Cr B B B B Cr B B B B Cr B B B B Cr B B B B Cr B B B B Cr B B B B Cr B B B B Cr B B B B Cr B B B B Cr B B B B Cr B B B B Cr B B B B Cr B B B B Cr B B B B Cr B B B B Cr B B B B Cr B B B B Cr B B B B Cr B B B B Cr B B B B Cr B B B B Cr B B B B Cr B B B B Cr B B B B Cr B B B B Cr B B B B", "substrate_atoms": 108, "positions_from_the_learned_potential_A": [[1.77, 1.02, 7.34], [-0.01, 2.05, 9.13], [1.77, 1.02, 10.92], [0.0, 2.05, 14.4], [1.77, 1.02, 16.19], [0.0, 2.05, 17.99], [1.77, 1.02, 21.52], [0.0, 2.05, 23.31], [1.77, 1.02, 25.11], [-0.02, 2.04, 28.52], [1.83, 1.25, 30.3], [0.07, 1.94, 32.19], [-0.0, 4.09, 7.34], [-1.78, 5.12, 9.13], [-0.01, 4.09, 10.92], [-1.77, 5.12, 14.4], [0.0, 4.09, 16.19], [-1.77, 5.12, 17.99], [0.0, 4.09, 21.52], [-1.77, 5.12, 23.31], [0.0, 4.09, 25.11], [-1.78, 5.1, 28.5], [-0.24, 3.97, 30.41], [-1.86, 5.22, 32.18], [-1.78, 7.17, 7.34], [-3.55, 8.19, 9.13], [-1.78, 7.16, 10.92], [-3.55, 8.19, 14.4], [-1.77, 7.17, 16.19], [-3.55, 8.19, 17.99], [-1.77, 7.17, 21.52], [-3.55, 8.19, 23.31], [-1.77, 7.17, 25.11], [-3.58, 8.16, 28.74], [-1.54, 7.08, 30.29], [-3.5, 8.2, 31.8], [5.31, 1.02, 7.34], [3.54, 2.05, 9.13], [5.31, 1.02, 10.92], [3.55, 2.05, 14.4], [5.32, 1.02, 16.19], [3.55, 2.05, 17.99], [5.32, 1.02, 21.52], [3.55, 2.05, 23.31], [5.32, 1.02, 25.11], [3.62, 2.07, 28.49], [5.22, 0.96, 30.38], [3.57, 2.07, 32.23], [3.54, 4.09, 7.34], [1.77, 5.12, 9.13], [3.54, 4.09, 10.92], [1.77, 5.12, 14.4], [3.55, 4.09, 16.19], [1.77, 5.12, 17.99], [3.55, 4.09, 21.52], [1.77, 5.12, 23.31], [3.55, 4.09, 25.11], [1.72, 5.08, 28.75], [3.72, 4.02, 30.35], [1.74, 5.08, 31.92], [1.77, 7.17, 7.34], [-0.01, 8.19, 9.13], [1.77, 7.16, 10.92], [0.0, 8.19, 14.4], [1.77, 7.17, 16.19], [0.0, 8.19, 17.99], [1.77, 7.17, 21.52], [0.0, 8.19, 23.31], [1.77, 7.17, 25.11], [0.07, 8.23, 28.49], [1.81, 7.34, 30.36], [0.04, 8.18, 32.24], [8.86, 1.02, 7.34], [7.08, 2.05, 9.13], [8.86, 1.02, 10.92], [7.09, 2.05, 14.4], [8.86, 1.02, 16.19], [7.09, 2.05, 17.99], [8.86, 1.02, 21.52], [7.09, 2.05, 23.31], [8.86, 1.02, 25.11], [7.12, 2.06, 28.73], [9.02, 0.9, 30.38], [7.13, 2.09, 31.99], [7.09, 4.09, 7.34], [5.31, 5.12, 9.13], [7.09, 4.09, 10.92], [5.32, 5.12, 14.4], [7.09, 4.09, 16.19], [5.32, 5.12, 17.99], [7.09, 4.09, 21.52], [5.32, 5.12, 23.31], [7.09, 4.09, 25.11], [5.3, 5.16, 28.52], [7.05, 4.3, 30.36], [5.31, 5.03, 32.36], [5.31, 7.17, 7.34], [3.54, 8.19, 9.13], [5.31, 7.16, 10.92], [3.55, 8.19, 14.4], [5.32, 7.17, 16.19], [3.55, 8.19, 17.99], [5.32, 7.17, 21.52], [3.55, 8.19, 23.31], [5.32, 7.17, 25.11], [3.57, 8.16, 28.53], [5.06, 7.03, 30.45], [3.46, 8.24, 32.4], [0.22, 1.13, 43.02], [3.75, 5.51, 42.99], [-4.64, 8.27, 42.99], [3.28, 7.07, 43.06], [6.48, 6.71, 43.06], [4.87, 6.89, 41.7], [6.47, 5.54, 41.78], [3.28, 8.24, 41.78], [4.95, 8.89, 41.74], [4.8, 4.89, 41.74], [0.22, 1.13, 40.29], [3.86, 5.51, 40.3], [-4.75, 8.27, 40.3], [3.33, 7.12, 40.29], [6.42, 6.66, 40.29], [4.87, 6.89, 38.86], [6.5, 5.55, 38.87], [3.25, 8.23, 38.87], [4.98, 8.88, 38.87], [4.77, 4.9, 38.87], [0.22, 1.13, 37.46], [3.86, 5.51, 37.44], [-4.75, 8.27, 37.43], [3.32, 7.12, 37.44], [6.43, 6.65, 37.44], [4.87, 6.89, 36.03], [6.48, 5.55, 35.96], [3.25, 8.23, 35.97], [4.96, 8.9, 35.98], [4.78, 4.88, 35.98], [0.2, 1.15, 34.63], [3.76, 5.52, 34.75], [-4.69, 8.26, 34.71], [3.31, 7.08, 34.65], [6.47, 6.69, 34.64], [-2.44, 5.74, 43.02], [6.41, 0.9, 42.99], [-1.98, 3.66, 42.99], [5.94, 2.46, 43.06], [9.14, 2.11, 43.06], [7.53, 2.28, 41.7], [9.13, 0.93, 41.78], [5.94, 3.63, 41.78], [7.61, 4.29, 41.74], [7.46, 0.28, 41.74], [-2.44, 5.74, 40.29], [6.52, 0.91, 40.3], [-2.09, 3.66, 40.3], [5.98, 2.52, 40.29], [9.08, 2.05, 40.29], [7.53, 2.28, 38.86], [9.16, 0.94, 38.87], [5.91, 3.62, 38.87], [7.64, 4.28, 38.87], [7.43, 0.29, 38.87], [-2.44, 5.74, 37.46], [6.51, 0.89, 37.44], [-2.08, 3.67, 37.45], [5.97, 2.51, 37.44], [9.09, 2.05, 37.45], [7.52, 2.28, 36.07], [9.14, 0.93, 35.98], [5.92, 3.63, 35.96], [7.6, 4.29, 36.01], [7.45, 0.27, 35.98], [-2.43, 5.71, 34.63], [6.44, 0.91, 34.73], [-2.01, 3.64, 34.78], [5.96, 2.47, 34.66], [9.11, 2.1, 34.72], [1.55, 8.04, 43.02], [-0.23, 3.21, 42.99], [2.0, 5.97, 42.99], [-0.71, 4.77, 43.06], [2.49, 4.41, 43.06], [0.89, 4.59, 41.7], [2.48, 3.24, 41.78], [-0.71, 5.94, 41.78], [0.96, 6.59, 41.74], [0.81, 2.58, 41.74], [1.55, 8.04, 40.29], [-0.13, 3.21, 40.3], [1.9, 5.97, 40.3], [-0.66, 4.82, 40.29], [2.43, 4.35, 40.29], [0.88, 4.59, 38.86], [2.51, 3.24, 38.87], [-0.74, 5.93, 38.87], [0.99, 6.58, 38.87], [0.78, 2.59, 38.87], [1.55, 8.04, 37.44], [-0.13, 3.2, 37.45], [1.9, 5.97, 37.43], [-0.67, 4.82, 37.44], [2.44, 4.35, 37.43], [0.9, 4.6, 36.03], [2.51, 3.24, 35.94], [-0.72, 5.95, 35.97], [0.98, 6.61, 35.95], [0.82, 2.58, 36.0], [1.56, 8.06, 34.55], [-0.24, 3.21, 34.8], [1.99, 5.98, 34.69], [-0.7, 4.76, 34.73], [2.49, 4.4, 34.62], [4.21, 3.44, 43.02], [-2.89, 7.81, 42.99], [4.66, 1.36, 42.99], [1.95, 0.16, 43.06], [-0.17, 9.01, 43.06], [-1.77, 9.19, 41.7], [-0.18, 7.84, 41.78], [1.95, 1.33, 41.78], [3.62, 1.98, 41.74], [-1.85, 7.19, 41.74], [4.21, 3.44, 40.29], [-2.79, 7.82, 40.3], [4.56, 1.36, 40.3], [2.0, 0.21, 40.29], [-0.23, 8.96, 40.29], [-1.78, 9.19, 38.86], [-0.15, 7.85, 38.87], [1.92, 1.32, 38.87], [3.65, 1.97, 38.87], [-1.88, 7.2, 38.87], [4.21, 3.44, 37.44], [-2.79, 7.81, 37.43], [4.55, 1.36, 37.44], [1.99, 0.22, 37.43], [-0.22, 8.96, 37.44], [-1.77, 9.2, 36.01], [-0.16, 7.84, 35.95], [1.93, 1.33, 35.95], [3.63, 2.0, 35.97], [-1.86, 7.18, 35.97], [4.23, 3.44, 34.58], [-2.88, 7.81, 34.67], [4.67, 1.36, 34.75], [1.93, 0.16, 34.65], [-0.18, 9.01, 34.69]], "relaxed_positions_A": [[1.77, 1.02, 7.34], [-0.01, 2.05, 9.13], [1.77, 1.02, 10.92], [0.0, 2.05, 14.4], [1.77, 1.02, 16.19], [0.0, 2.05, 17.99], [1.77, 1.02, 21.52], [0.0, 2.05, 23.31], [1.77, 1.02, 25.11], [-0.01, 2.06, 28.55], [1.82, 1.22, 30.33], [0.07, 1.92, 32.24], [-0.0, 4.09, 7.34], [-1.78, 5.12, 9.13], [-0.01, 4.09, 10.92], [-1.77, 5.12, 14.4], [0.0, 4.09, 16.19], [-1.77, 5.12, 17.99], [0.0, 4.09, 21.52], [-1.77, 5.12, 23.31], [0.0, 4.09, 25.11], [-1.78, 5.09, 28.56], [-0.18, 3.99, 30.47], [-1.85, 5.2, 32.24], [-1.78, 7.17, 7.34], [-3.55, 8.19, 9.13], [-1.78, 7.16, 10.92], [-3.55, 8.19, 14.4], [-1.77, 7.17, 16.19], [-3.55, 8.19, 17.99], [-1.77, 7.17, 21.52], [-3.55, 8.19, 23.31], [-1.77, 7.17, 25.11], [-3.56, 8.17, 28.72], [-1.57, 7.09, 30.33], [-3.47, 8.22, 31.87], [5.31, 1.02, 7.34], [3.54, 2.05, 9.13], [5.31, 1.02, 10.92], [3.55, 2.05, 14.4], [5.32, 1.02, 16.19], [3.55, 2.05, 17.99], [5.32, 1.02, 21.52], [3.55, 2.05, 23.31], [5.32, 1.02, 25.11], [3.63, 2.07, 28.54], [5.25, 0.98, 30.46], [3.56, 2.12, 32.27], [3.54, 4.09, 7.34], [1.77, 5.12, 9.13], [3.54, 4.09, 10.92], [1.77, 5.12, 14.4], [3.55, 4.09, 16.19], [1.77, 5.12, 17.99], [3.55, 4.09, 21.52], [1.77, 5.12, 23.31], [3.55, 4.09, 25.11], [1.74, 5.1, 28.76], [3.71, 4.06, 30.39], [1.78, 5.11, 31.99], [1.77, 7.17, 7.34], [-0.01, 8.19, 9.13], [1.77, 7.16, 10.92], [0.0, 8.19, 14.4], [1.77, 7.17, 16.19], [0.0, 8.19, 17.99], [1.77, 7.17, 21.52], [0.0, 8.19, 23.31], [1.77, 7.17, 25.11], [0.07, 8.24, 28.55], [1.83, 7.33, 30.39], [0.05, 8.14, 32.27], [8.86, 1.02, 7.34], [7.08, 2.05, 9.13], [8.86, 1.02, 10.92], [7.09, 2.05, 14.4], [8.86, 1.02, 16.19], [7.09, 2.05, 17.99], [8.86, 1.02, 21.52], [7.09, 2.05, 23.31], [8.86, 1.02, 25.11], [7.11, 2.06, 28.74], [8.99, 0.9, 30.39], [7.14, 2.08, 32.08], [7.09, 4.09, 7.34], [5.31, 5.12, 9.13], [7.09, 4.09, 10.92], [5.32, 5.12, 14.4], [7.09, 4.09, 16.19], [5.32, 5.12, 17.99], [7.09, 4.09, 21.52], [5.32, 5.12, 23.31], [7.09, 4.09, 25.11], [5.31, 5.16, 28.53], [7.02, 4.26, 30.4], [5.33, 5.08, 32.39], [5.31, 7.17, 7.34], [3.54, 8.19, 9.13], [5.31, 7.16, 10.92], [3.55, 8.19, 14.4], [5.32, 7.17, 16.19], [3.55, 8.19, 17.99], [5.32, 7.17, 21.52], [3.55, 8.19, 23.31], [5.32, 7.17, 25.11], [3.58, 8.17, 28.53], [5.14, 7.06, 30.45], [3.54, 8.24, 32.37], [0.21, 1.13, 43.06], [3.74, 5.51, 43.03], [-4.65, 8.27, 43.03], [3.27, 7.07, 43.1], [6.47, 6.71, 43.1], [4.86, 6.89, 41.74], [6.46, 5.54, 41.82], [3.27, 8.24, 41.82], [4.94, 8.89, 41.78], [4.79, 4.89, 41.77], [0.21, 1.13, 40.33], [3.85, 5.51, 40.33], [-4.76, 8.27, 40.34], [3.31, 7.12, 40.33], [6.41, 6.66, 40.33], [4.86, 6.89, 38.9], [6.49, 5.55, 38.91], [3.24, 8.23, 38.9], [4.97, 8.88, 38.91], [4.76, 4.9, 38.91], [0.21, 1.13, 37.49], [3.85, 5.51, 37.47], [-4.76, 8.27, 37.47], [3.31, 7.12, 37.47], [6.42, 6.65, 37.47], [4.84, 6.88, 36.03], [6.47, 5.53, 35.98], [3.24, 8.24, 36.01], [4.93, 8.89, 36.02], [4.79, 4.89, 36.03], [0.2, 1.16, 34.72], [3.76, 5.51, 34.75], [-4.7, 8.25, 34.74], [3.27, 7.06, 34.67], [6.45, 6.67, 34.63], [-2.45, 5.74, 43.06], [6.4, 0.9, 43.03], [-2.0, 3.66, 43.03], [5.92, 2.46, 43.1], [9.13, 2.1, 43.1], [7.52, 2.28, 41.74], [9.12, 0.93, 41.82], [5.93, 3.63, 41.82], [7.6, 4.29, 41.78], [7.45, 0.28, 41.77], [-2.45, 5.74, 40.33], [6.51, 0.9, 40.33], [-2.1, 3.66, 40.34], [5.97, 2.52, 40.33], [9.07, 2.05, 40.33], [7.52, 2.28, 38.9], [9.15, 0.94, 38.91], [5.9, 3.62, 38.9], [7.63, 4.27, 38.91], [7.42, 0.29, 38.91], [-2.45, 5.74, 37.49], [6.5, 0.9, 37.48], [-2.1, 3.66, 37.48], [5.96, 2.52, 37.47], [9.08, 2.05, 37.48], [7.51, 2.28, 36.08], [9.13, 0.92, 36.0], [5.91, 3.65, 35.99], [7.6, 4.28, 36.04], [7.45, 0.28, 36.04], [-2.44, 5.71, 34.71], [6.42, 0.92, 34.79], [-2.02, 3.64, 34.76], [5.96, 2.48, 34.67], [9.08, 2.08, 34.68], [1.54, 8.04, 43.06], [-0.24, 3.21, 43.03], [1.99, 5.96, 43.03], [-0.72, 4.76, 43.1], [2.48, 4.41, 43.1], [0.88, 4.59, 41.74], [2.47, 3.23, 41.82], [-0.72, 5.93, 41.82], [0.95, 6.59, 41.78], [0.8, 2.58, 41.77], [1.54, 8.04, 40.33], [-0.14, 3.21, 40.33], [1.89, 5.96, 40.34], [-0.67, 4.82, 40.33], [2.42, 4.35, 40.33], [0.87, 4.59, 38.9], [2.5, 3.24, 38.91], [-0.75, 5.93, 38.9], [0.98, 6.58, 38.91], [0.77, 2.59, 38.91], [1.54, 8.04, 37.47], [-0.14, 3.21, 37.49], [1.89, 5.97, 37.47], [-0.68, 4.82, 37.48], [2.43, 4.35, 37.47], [0.89, 4.59, 36.04], [2.49, 3.22, 35.98], [-0.74, 5.96, 36.02], [0.95, 6.6, 36.02], [0.81, 2.58, 36.05], [1.55, 8.06, 34.64], [-0.26, 3.21, 34.84], [1.97, 5.96, 34.75], [-0.71, 4.78, 34.75], [2.47, 4.39, 34.66], [4.2, 3.44, 43.06], [-2.9, 7.81, 43.03], [4.65, 1.36, 43.03], [1.94, 0.16, 43.1], [-0.18, 9.01, 43.1], [-1.78, 9.19, 41.74], [-0.19, 7.84, 41.82], [1.94, 1.33, 41.82], [3.61, 1.98, 41.78], [-1.86, 7.19, 41.77], [4.2, 3.43, 40.33], [-2.8, 7.81, 40.33], [4.55, 1.36, 40.34], [1.98, 0.21, 40.33], [-0.24, 8.96, 40.33], [-1.79, 9.19, 38.9], [-0.16, 7.85, 38.91], [1.91, 1.32, 38.9], [3.64, 1.97, 38.91], [-1.89, 7.2, 38.91], [4.2, 3.43, 37.47], [-2.8, 7.81, 37.46], [4.55, 1.36, 37.48], [1.98, 0.21, 37.46], [-0.23, 8.96, 37.48], [-1.77, 9.2, 36.03], [-0.17, 7.83, 36.01], [1.92, 1.33, 35.98], [3.6, 1.98, 36.04], [-1.87, 7.19, 36.01], [4.21, 3.42, 34.62], [-2.9, 7.8, 34.72], [4.67, 1.37, 34.82], [1.9, 0.17, 34.67], [-0.19, 9.03, 34.73]], "largest_force_eV_per_A": 0.063}, "run_times": ["structure search with the learned potential PET-MAD and D3 (248 atoms): 480 s on 16 vCPUs (Intel Xeon).", "r²SCAN+rVV10 potentials and edges of a bulk crystal in our DFT code (6 atoms): 4 s on 16 vCPUs (AMD EPYC).", "HSE06 band edges of a bulk crystal in our DFT code (6 atoms): 31 s on 16 vCPUs (Intel Xeon).", "r²SCAN+rVV10 relaxation of a slab in our DFT code, 3 runs (108 to 248 atoms): 69 to 1,637 s each on 16 vCPUs (AMD EPYC).", "r²SCAN+rVV10 single point of a slab in our DFT code (248 atoms): 612 s on 60 vCPUs (Intel Xeon).", "r²SCAN+rVV10 single point of a slab in our DFT code, 2 runs (108 to 140 atoms): 135 to 219 s each on 16 vCPUs (AMD EPYC, Intel Xeon)."]}